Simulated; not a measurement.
{"series": "Ordered monolayers: R = dodecyl; bare Pt(111); 5.00 molecules per nm²", "what_changes": "the head", "about": "These values are gathered from the members' own records, and the series may have further members that aren't given here. A pair of members is compared in the methods that have both. The methods disagree on it if two put it in opposite orders, each by more than any stated margin, and it's otherwise too close to tell if one is within that margin. Signs are counted likewise. A percentage is null where the mean size is within the margin. Agreement between methods doesn't show that they're right.", "quantities": [{"quantity": "the energy of the equation, per molecule, in eV", "methods_and_checks": ["Plane-wave PAW DFT in VASP 6.6.1, at 0 K with no vibrations. rev-vdW-DF2 relaxed the structures, and r²SCAN+rVV10, optB88-vdW and BEEF-vdW are single points on those. These calculations missed our marks against measured monolayers, as their changes of work function are off by 69 to 87%, mostly too negative, and their energies are unchecked. A second, harder search of 55 random layers found a packing over 0.1 eV lower for 3 of them, by up to 0.3 eV (16%). It moved their changes of work function, which depend strongly on the packing, by about 0.14 eV (12%) on average, and by up to 1.6 eV."], "members": [{"member": "R–COOH → RCOO* + ½ H₂", "rev-vdW-DF2": -1.15, "r²SCAN+rVV10": -1.33, "optB88-vdW": -1.63, "BEEF-vdW": -0.52}, {"member": "R–C≡CH → RCC* + ½ H₂", "rev-vdW-DF2": -2.2, "r²SCAN+rVV10": -2.48, "optB88-vdW": -2.47, "BEEF-vdW": -1.3}, {"member": "R–NH₂ → RNH₂*", "rev-vdW-DF2": -1.83, "r²SCAN+rVV10": -2.0, "optB88-vdW": -2.22, "BEEF-vdW": -1.09}, {"member": "R–OH → RO* + ½ H₂", "rev-vdW-DF2": -0.54, "r²SCAN+rVV10": -0.64, "optB88-vdW": -0.97, "BEEF-vdW": 0.1}, {"member": "R–PO(OH)₂ → RPO₃* + H₂", "rev-vdW-DF2": -0.7, "r²SCAN+rVV10": -0.96, "optB88-vdW": -1.18, "BEEF-vdW": 0.23}, {"member": "R–PO(OH)₂ → RPO₃H* + ½ H₂", "note": "One of the face's Pt has moved by 1.0 Å under the layer, and the values include that change of the face.", "rev-vdW-DF2": -1.7, "r²SCAN+rVV10": -1.99, "optB88-vdW": -2.27, "BEEF-vdW": -0.84}, {"member": "R–SH → RS* + ½ H₂", "rev-vdW-DF2": -2.34, "r²SCAN+rVV10": -2.52, "optB88-vdW": -2.67, "BEEF-vdW": -1.6}, {"member": "R–SO₃H → RSO₃* + ½ H₂", "note": "One of the face's Pt has moved by 1.0 Å under the layer, and the values include that change of the face.", "rev-vdW-DF2": -1.3, "r²SCAN+rVV10": -1.6, "optB88-vdW": -1.87, "BEEF-vdW": -0.57}], "agreement": {"margin": 0.1, "all methods": {"on_each_member's_sign": {"agree": 6, "disagree": 1, "too_close_to_tell": 1}, "on_each_pair's_order": {"agree": 24, "disagree": 1, "too_close_to_tell": 3}}, "r²SCAN+rVV10 against rev-vdW-DF2": {"on_each_member's_sign": {"agree": 8, "disagree": 0}, "on_each_pair's_order": {"agree": 26, "disagree": 0, "too_close_to_tell": 2}, "mean_difference": -0.22, "mean_absolute_difference_as_percent_of_the_mean_size": 15.0, "mean_absolute_difference_in_changes_between_members_as_percent_of_their_mean_size": 10.6}, "optB88-vdW against rev-vdW-DF2": {"on_each_member's_sign": {"agree": 8, "disagree": 0}, "on_each_pair's_order": {"agree": 27, "disagree": 0, "too_close_to_tell": 1}, "mean_difference": -0.44, "mean_absolute_difference_as_percent_of_the_mean_size": 29.9, "mean_absolute_difference_in_changes_between_members_as_percent_of_their_mean_size": 16.1}, "BEEF-vdW against rev-vdW-DF2": {"on_each_member's_sign": {"agree": 6, "disagree": 1, "too_close_to_tell": 1}, "on_each_pair's_order": {"agree": 26, "disagree": 1, "too_close_to_tell": 1}, "mean_difference": 0.771, "mean_absolute_difference_as_percent_of_the_mean_size": 52.5, "mean_absolute_difference_in_changes_between_members_as_percent_of_their_mean_size": 16.8}}}, {"quantity": "the change of work function, in eV", "methods_and_checks": ["Plane-wave PAW DFT in VASP 6.6.1, at 0 K with no vibrations. rev-vdW-DF2 relaxed the structures, and r²SCAN+rVV10, optB88-vdW and BEEF-vdW are single points on those. These calculations missed our marks against measured monolayers, as their changes of work function are off by 69 to 87%, mostly too negative, and their energies are unchecked. A second, harder search of 55 random layers found a packing over 0.1 eV lower for 3 of them, by up to 0.3 eV (16%). It moved their changes of work function, which depend strongly on the packing, by about 0.14 eV (12%) on average, and by up to 1.6 eV."], "members": [{"member": "R–COOH → RCOO* + ½ H₂", "rev-vdW-DF2": -2.2, "r²SCAN+rVV10": -2.19, "optB88-vdW": -2.14, "BEEF-vdW": -1.99}, {"member": "R–C≡CH → RCC* + ½ H₂", "rev-vdW-DF2": -2.04, "r²SCAN+rVV10": -2.05, "optB88-vdW": -2.01, "BEEF-vdW": -1.9}, {"member": "R–NH₂ → RNH₂*", "rev-vdW-DF2": -3.69, "r²SCAN+rVV10": -3.74, "optB88-vdW": -3.67, "BEEF-vdW": -3.59}, {"member": "R–OH → RO* + ½ H₂", "rev-vdW-DF2": -1.34, "r²SCAN+rVV10": -1.25, "optB88-vdW": -1.26, "BEEF-vdW": -1.1}, {"member": "R–PO(OH)₂ → RPO₃* + H₂", "rev-vdW-DF2": -1.78, "r²SCAN+rVV10": -1.64, "optB88-vdW": -1.7, "BEEF-vdW": -1.54}, {"member": "R–PO(OH)₂ → RPO₃H* + ½ H₂", "note": "One of the face's Pt has moved by 1.0 Å under the layer, and the values include that change of the face.", "rev-vdW-DF2": -2.36, "r²SCAN+rVV10": -2.3, "optB88-vdW": -2.3, "BEEF-vdW": -2.15}, {"member": "R–SH → RS* + ½ H₂", "rev-vdW-DF2": -2.36, "r²SCAN+rVV10": -2.33, "optB88-vdW": -2.32, "BEEF-vdW": -2.18}, {"member": "R–SO₃H → RSO₃* + ½ H₂", "note": "One of the face's Pt has moved by 1.0 Å under the layer, and the values include that change of the face.", "rev-vdW-DF2": -2.48, "r²SCAN+rVV10": -2.42, "optB88-vdW": -2.43, "BEEF-vdW": -2.25}], "agreement": {"margin": 0.3, "all methods": {"on_each_member's_sign": {"agree": 8, "disagree": 0}, "on_each_pair's_order": {"agree": 18, "disagree": 0, "too_close_to_tell": 10}}, "r²SCAN+rVV10 against rev-vdW-DF2": {"on_each_member's_sign": {"agree": 8, "disagree": 0}, "on_each_pair's_order": {"agree": 18, "disagree": 0, "too_close_to_tell": 10}, "mean_difference": 0.0413, "mean_absolute_difference_as_percent_of_the_mean_size": 2.5, "mean_absolute_difference_in_changes_between_members_as_percent_of_their_mean_size": 9.5}, "optB88-vdW against rev-vdW-DF2": {"on_each_member's_sign": {"agree": 8, "disagree": 0}, "on_each_pair's_order": {"agree": 19, "disagree": 0, "too_close_to_tell": 9}, "mean_difference": 0.0525, "mean_absolute_difference_as_percent_of_the_mean_size": 2.3, "mean_absolute_difference_in_changes_between_members_as_percent_of_their_mean_size": 3.5}, "BEEF-vdW against rev-vdW-DF2": {"on_each_member's_sign": {"agree": 8, "disagree": 0}, "on_each_pair's_order": {"agree": 18, "disagree": 0, "too_close_to_tell": 10}, "mean_difference": 0.194, "mean_absolute_difference_as_percent_of_the_mean_size": 8.5, "mean_absolute_difference_in_changes_between_members_as_percent_of_their_mean_size": 7.7}}}]}